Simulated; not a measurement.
{"series": "Paramagnetic pairs with Ti on a site of Mg in rock-salt MgO, at the charge -1", "what_changes": "its partner (a small v is a vacancy)", "about": "These values are gathered from the members' own records, and the series may have further members that aren't given here. A pair of members is compared in the methods that have both. The methods disagree on it if two put it in opposite orders, each by more than any stated margin, and it's otherwise too close to tell if one is within that margin. Signs are counted likewise. A percentage is null where the mean size is within the margin. Agreement between methods doesn't show that they're right.", "quantities": [{"quantity": "the principal hyperfine coupling of ²⁵Mg, for the shell and along the axis where it's largest in HSE06, in MHz", "methods_and_checks": ["These are calculated by DFT in VASP, in HSE06, a dielectric-dependent PBE0, r²SCAN and PBEsol, all at HSE06's static structure, with no spin–orbit coupling. Even in the hybrids, a small isotropic part can be off by tens of per cent or more for that reason, as each record's tests on radicals show. Each cell has one k-point. For the same spin density a coupling goes as 1/S. Against measured couplings, HSE06's median error in size was 7% for nuclei other than transition-metal guests' own, which passed our check, and 39% for those, which missed it: d³ and d⁵ ions were too small, and the d⁷ and d⁸ ions of Co, Ni and Cu too large."], "members": [{"member": "B_Mg, S = 1", "note": "the PAW file's error in its metal's a is large", "HSE06": -1.51, "DD-PBE0": -1.38, "r²SCAN": -1.69, "PBEsol": -2.14}, {"member": "Ga_Mg, S = 1", "note": "the PAW file's error in its metal's a is large", "HSE06": 0.7, "DD-PBE0": 0.75, "r²SCAN": 0.66, "PBEsol": 0.25}, {"member": "H_i, S = 1", "note": "the PAW file's error in its metal's a is large", "HSE06": -0.88, "DD-PBE0": -0.73, "r²SCAN": -1.08}, {"member": "N_O, S = 1", "note": "the PAW file's error in its metal's a is large", "HSE06": -0.74, "DD-PBE0": -0.64, "r²SCAN": -0.75}, {"member": "v_Mg, S = 1/2", "note": "the PAW file's error in its metal's a is large", "HSE06": -0.66, "DD-PBE0": -0.6, "r²SCAN": -0.68, "PBEsol": -1.04}, {"member": "v_O, S = 3/2", "note": "the PAW file's error in its metal's a is large", "HSE06": -8.94, "DD-PBE0": -8.74, "r²SCAN": -9.33, "PBEsol": -9.1}], "agreement": {"margin": 1.0, "all methods": {"on_each_member's_sign": {"agree": 2, "disagree": 0, "too_close_to_tell": 4}, "on_each_pair's_order": {"agree": 9, "disagree": 0, "too_close_to_tell": 6}}, "DD-PBE0 against HSE06": {"on_each_member's_sign": {"agree": 2, "disagree": 0, "too_close_to_tell": 4}, "on_each_pair's_order": {"agree": 9, "disagree": 0, "too_close_to_tell": 6}, "mean_difference": 0.115, "mean_absolute_difference_as_percent_of_the_mean_size": 5.1, "mean_absolute_difference_in_changes_between_members_as_percent_of_their_mean_size": 2.1}, "r²SCAN against HSE06": {"on_each_member's_sign": {"agree": 2, "disagree": 0, "too_close_to_tell": 4}, "on_each_pair's_order": {"agree": 9, "disagree": 0, "too_close_to_tell": 6}, "mean_difference": -0.14, "mean_absolute_difference_as_percent_of_the_mean_size": 6.3, "mean_absolute_difference_in_changes_between_members_as_percent_of_their_mean_size": 5.1}, "PBEsol against HSE06": {"on_each_member's_sign": {"agree": 2, "disagree": 0, "too_close_to_tell": 2}, "on_each_pair's_order": {"agree": 5, "disagree": 0, "too_close_to_tell": 1}, "mean_difference": -0.405, "mean_absolute_difference_as_percent_of_the_mean_size": 13.7, "mean_absolute_difference_in_changes_between_members_as_percent_of_their_mean_size": 5.0}}}, {"quantity": "the principal hyperfine coupling of ¹⁷O, for the shell and along the axis where it's largest in HSE06, in MHz", "methods_and_checks": ["These are calculated by DFT in VASP, in HSE06, a dielectric-dependent PBE0, r²SCAN and PBEsol, all at HSE06's static structure, with no spin–orbit coupling. Even in the hybrids, a small isotropic part can be off by tens of per cent or more for that reason, as each record's tests on radicals show. Each cell has one k-point. For the same spin density a coupling goes as 1/S. Against measured couplings, HSE06's median error in size was 7% for nuclei other than transition-metal guests' own, which passed our check, and 39% for those, which missed it: d³ and d⁵ ions were too small, and the d⁷ and d⁸ ions of Co, Ni and Cu too large."], "members": [{"member": "B_Mg, S = 1", "note": "the PAW file's error in its metal's a is large", "HSE06": -31.8, "DD-PBE0": -31.9, "r²SCAN": -35.5, "PBEsol": -32.4}, {"member": "Ga_Mg, S = 1", "note": "the PAW file's error in its metal's a is large", "HSE06": 7.24, "DD-PBE0": 7.12, "r²SCAN": 9.23, "PBEsol": 7.0}, {"member": "H_i, S = 1", "note": "the PAW file's error in its metal's a is large", "HSE06": 4.47, "DD-PBE0": 4.04, "r²SCAN": 1.41}, {"member": "Li_Mg, S = 1", "note": "the PAW file's error in its metal's a is large", "HSE06": 4.68, "DD-PBE0": 4.32, "r²SCAN": 0.8, "PBEsol": 5.38}, {"member": "N_O, S = 1", "note": "the PAW file's error in its metal's a is large", "HSE06": 3.51, "DD-PBE0": 3.18, "r²SCAN": 0.22}, {"member": "Na_Mg, S = 1", "note": "the PAW file's error in its metal's a is large", "HSE06": 4.65, "DD-PBE0": 4.29, "r²SCAN": 0.77, "PBEsol": 5.44}, {"member": "v_Mg, S = 1/2", "note": "the PAW file's error in its metal's a is large", "HSE06": -6.98, "DD-PBE0": -7.02, "r²SCAN": -10.7, "PBEsol": -6.64}, {"member": "v_O, S = 3/2", "note": "the PAW file's error in its metal's a is large", "HSE06": -9.55, "DD-PBE0": -9.29, "r²SCAN": -11.0, "PBEsol": -10.3}], "agreement": {"margin": 1.0, "all methods": {"on_each_member's_sign": {"agree": 5, "disagree": 0, "too_close_to_tell": 3}, "on_each_pair's_order": {"agree": 21, "disagree": 0, "too_close_to_tell": 7}}, "DD-PBE0 against HSE06": {"on_each_member's_sign": {"agree": 8, "disagree": 0}, "on_each_pair's_order": {"agree": 24, "disagree": 0, "too_close_to_tell": 4}, "mean_difference": -0.185, "mean_absolute_difference_as_percent_of_the_mean_size": 2.7, "mean_absolute_difference_in_changes_between_members_as_percent_of_their_mean_size": 2.0}, "r²SCAN against HSE06": {"on_each_member's_sign": {"agree": 5, "disagree": 0, "too_close_to_tell": 3}, "on_each_pair's_order": {"agree": 21, "disagree": 0, "too_close_to_tell": 7}, "mean_difference": -2.62, "mean_absolute_difference_as_percent_of_the_mean_size": 34.3, "mean_absolute_difference_in_changes_between_members_as_percent_of_their_mean_size": 14.6}, "PBEsol against HSE06": {"on_each_member's_sign": {"agree": 6, "disagree": 0}, "on_each_pair's_order": {"agree": 14, "disagree": 0, "too_close_to_tell": 1}, "mean_difference": 0.04, "mean_absolute_difference_as_percent_of_the_mean_size": 5.3, "mean_absolute_difference_in_changes_between_members_as_percent_of_their_mean_size": 4.9}}}]}